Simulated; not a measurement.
{"material": "P6₃/mmc MoSe₂(0001) on P4₂/mnm SnO₂(101)", "family": "junctions of semiconductors and insulators", "design": {"substrate": "SnO2", "film": "MoSe2", "fit": 1}, "method": "One abrupt interface between two stoichiometric slabs in vacuum, at 0 K, with the film strained to the substrate. Each crystal was relaxed beforehand in r²SCAN+rVV10 in VASP. The learned potential PET-MAD ranked its faces and endings, and with D3 chose the arrangement, and but for a ferromagnet set the film's thinning and inner displacements and each slab's far face, which DFT holds as they are. r²SCAN+rVV10 in our DFT code (PAW, 480 eV, dipole correction) relaxed up to 6 Å on each side of the interface, and the same atoms of each slab alone, for up to three pairs of endings. The values are those of the pair with the highest work of separation less what its two cuts cost in the potential. Band edges are those of the unstrained bulk crystals in HSE06, plus any spin–orbit shift from r²SCAN in VASP, lined up by the atoms' potentials in each slab's middle, and followed to the interface along any field there.", "check_against_measurements": {"summary": "The valence offsets were compared with published measurements on 103 pairs, whatever face was measured, and the conduction offsets on 40, many of them derived from measured gaps. They were 0.91 and 0.93 eV off (root mean square). Half of the valence offsets were within 0.38 eV, but 19 missed by over 1 eV, and the worst by 3.9 eV. Sorted afterwards, those with a face that is said to be made neutral by a partly filled plane, or with a warning of a field, did no better than predicting no change, and those with a gap of over 6 eV were about 1.2 eV off. The work and the dipole are unchecked. About a fifth of the library was added after this comparison: most of its magnets, ordered alloys and semimetals, every crystal of over 24 atoms, and those with Pr, Nd or a noble gas.", "properties": {"valence offset": {"bar": "missed, with a mean error in a change of 0.92 eV, against a bar of 0.35 and 1.76 for predicting no change", "least_change_taken_as_resolved": "0.95 eV"}, "conduction offset": {"bar": "missed, with a mean error in a change of 0.70 eV, against a bar of 0.35 and 1.42 for predicting no change", "least_change_taken_as_resolved": "0.95 eV"}}}, "warnings": ["Nothing tests whether the two crystals would react, or whether this interface could be grown. Other faces, endings or oxygen contents can give very different values."], "caution": "Some of these results are doubtful; see the notes after them.", "substrate": {"formula": "SnO2", "space_group": "P4_2/mnm", "lattice_lengths_A": [4.752, 4.752, 3.205], "face": "(101)", "cells_in_the_ending": 1, "outer_planes_before_relaxing": "O₂, Sn₂ at 0.8 Å, O₂ at 1.6 Å, O₂ at 2.7 Å", "hse06_gap_eV": 2.85, "spin_orbit_coupling_included": true, "bare_ionisation_energy_eV": 8.71, "bare_electron_affinity_eV": 5.85}, "film": {"formula": "MoSe2", "space_group": "P6_3/mmc", "lattice_lengths_A": [3.31, 3.31, 13.126], "face": "(0001)", "cells_in_the_ending": 1, "outer_planes_before_relaxing": "Se, Mo at 1.7 Å", "hse06_gap_eV": 1.4, "spin_orbit_coupling_included": true, "bare_ionisation_energy_eV": 5.29, "bare_electron_affinity_eV": 3.89}, "fit": "6 cells of MoSe₂(0001) on 2 of SnO₂(101), with [1-100] along [10-1], in 54.5 Å² and 156 atoms; the film is strained by +0.0% and −4.3% in the plane and +1.4% along its normal", "values": {"valence_offset_eV": 2.73, "conduction_offset_eV": 1.28, "work_of_separation_J_per_m2": 0.48, "shortest_distance_across_A": 2.96, "interface_dipole_eV": -0.68, "alignment": "staggered (type II), with the lower conduction edge in SnO₂ and the higher valence edge in MoSe₂"}, "standard_errors": {"valence_offset_eV": 0.2, "conduction_offset_eV": 0.2}, "definitions": {"valence_offset_eV": "The film's valence edge less the substrate's.", "conduction_offset_eV": "The film's conduction edge less the substrate's.", "work_of_separation_J_per_m2": "The energy to part the interface into two relaxed slabs, with the film still strained.", "shortest_distance_across_A": "The shortest distance between an atom of the substrate and one of the film.", "interface_dipole_eV": "How far joining raises the film's levels against the substrate's, from where a common vacuum level puts them.", "standard_errors": "Rough allowances for tied endings, a field in a slab or charge in r²SCAN's bands. They aren't statistical, and leave out the method's own error."}, "search": ["the learned potential PET-MAD, with D3's dispersion, relaxed 32 placings, and has a work of separation of 0.57 J/m² for this one", "SnO₂ ends, before relaxing and in one cell of its face, in O₂, Sn₂ at 0.8 Å, O₂ at 1.6 Å, O₂ at 2.7 Å", "MoSe₂ ends, before relaxing and in one cell of its face, in Se, Mo at 1.7 Å"], "other_endings": [], "bonding": "shortest distance across 2.96 Å (Se–O, the film's atom first); contacts within 1.17 times their covalent radii and 0.7 Å of both atoms' shortest: none", "structure": {"cell_A": [[0.0, 5.732, 0.0], [-9.504, 0.0, 0.0], [0.0, 0.0, 57.6]], "symbols": "O O Sn Sn O O O O Sn Sn O O O O Sn Sn O O O O Sn Sn O O O O Sn Sn O O O O Sn Sn O O O O Sn Sn O O O O Sn Sn O O O O Sn Sn O O O O Sn Sn O O O O Sn Sn O O O O Sn Sn O O O O Sn Sn O O O O Sn Sn O O Se Mo Se Se Mo Se Se Mo Se Se Mo Se Se Mo Se Se Mo Se Se Mo Se Se Mo Se Se Mo Se Se Mo Se Se Mo Se Se Mo Se Se Mo Se Se Mo Se Se Mo Se Se Mo Se Se Mo Se Se Mo Se Se Mo Se Se Mo Se Se Mo Se Se Mo Se Se Mo Se Se Mo Se", "substrate_atoms": 84, "positions_from_the_learned_potential_A": [[-3.26, 3.85, 7.08], [-3.88, 0.99, 7.08], [-4.57, 5.09, 7.95], [-2.56, 2.23, 7.95], [-1.47, 0.51, 8.65], [-0.91, 3.38, 8.65], [-3.3, 2.03, 9.83], [-3.83, 4.89, 9.83], [-4.78, 3.22, 10.56], [-2.34, 0.36, 10.56], [-1.45, 4.43, 11.38], [-0.93, 1.57, 11.38], [-3.3, 0.23, 12.41], [-3.83, 3.1, 12.41], [-4.75, 1.44, 13.22], [-2.38, 4.3, 13.22], [-1.45, 2.64, 14.03], [-0.92, 5.51, 14.03], [-3.3, 4.17, 15.06], [-3.83, 1.31, 15.06], [-4.75, 5.38, 15.88], [-2.38, 2.51, 15.88], [-1.45, 0.85, 16.69], [-0.92, 3.71, 16.69], [-3.3, 2.38, 17.72], [-3.83, 5.25, 17.72], [-4.75, 3.58, 18.53], [-2.38, 0.72, 18.53], [-1.45, 4.79, 19.34], [-0.92, 1.92, 19.34], [-3.29, 0.59, 20.39], [-3.83, 3.45, 20.38], [-4.72, 1.79, 21.18], [-2.4, 4.65, 21.18], [-1.44, 3.0, 21.94], [-0.93, 0.13, 21.94], [-3.29, 4.5, 23.1], [-3.84, 1.63, 23.11], [-4.93, 5.63, 23.78], [-2.21, 2.78, 23.79], [-1.44, 1.19, 24.7], [-0.93, 4.06, 24.69], [-8.01, 3.85, 7.08], [-8.63, 0.99, 7.08], [-9.32, 5.09, 7.95], [-7.31, 2.23, 7.95], [-6.22, 0.51, 8.65], [-5.66, 3.38, 8.65], [-8.05, 2.03, 9.83], [-8.58, 4.89, 9.83], [-0.03, 3.22, 10.56], [-7.1, 0.36, 10.56], [-6.2, 4.43, 11.38], [-5.68, 1.57, 11.38], [-8.05, 0.23, 12.41], [-8.58, 3.1, 12.41], [0.0, 1.44, 13.22], [-7.13, 4.3, 13.22], [-6.2, 2.64, 14.03], [-5.68, 5.51, 14.03], [-8.05, 4.17, 15.06], [-8.58, 1.31, 15.06], [0.0, 5.38, 15.88], [-7.13, 2.51, 15.88], [-6.2, 0.85, 16.69], [-5.68, 3.71, 16.69], [-8.05, 2.38, 17.72], [-8.58, 5.25, 17.72], [0.0, 3.58, 18.53], [-7.13, 0.72, 18.53], [-6.2, 4.79, 19.34], [-5.68, 1.92, 19.34], [-8.05, 0.59, 20.38], [-8.59, 3.45, 20.39], [-9.48, 1.79, 21.18], [-7.16, 4.65, 21.18], [-6.19, 3.0, 21.93], [-5.68, 0.13, 21.93], [-8.04, 4.49, 23.11], [-8.59, 1.63, 23.1], [-0.16, 5.65, 23.79], [-6.95, 2.77, 23.78], [-6.22, 1.16, 24.69], [-5.66, 4.02, 24.69], [-6.74, 0.86, 50.52], [-5.16, 1.83, 48.84], [-6.74, 0.86, 47.17], [-5.16, 1.82, 43.86], [-6.75, 0.85, 42.18], [-5.16, 1.82, 40.5], [-6.75, 0.86, 37.21], [-5.16, 1.83, 35.53], [-6.75, 0.86, 33.84], [-5.18, 5.57, 30.62], [-6.76, 4.6, 28.95], [-5.16, 5.57, 27.29], [-0.4, 0.86, 50.52], [-8.33, 1.83, 48.84], [-0.41, 0.86, 47.17], [-8.33, 1.82, 43.86], [-0.41, 0.85, 42.18], [-8.33, 1.82, 40.5], [-0.41, 0.86, 37.21], [-8.33, 1.83, 35.53], [-0.41, 0.86, 33.84], [-8.34, 5.56, 30.64], [-0.42, 4.59, 28.96], [-8.35, 5.57, 27.26], [-8.32, 3.73, 50.52], [-6.74, 4.7, 48.84], [-8.33, 3.73, 47.17], [-6.75, 4.68, 43.86], [-8.33, 3.71, 42.18], [-6.75, 4.68, 40.5], [-8.33, 3.73, 37.21], [-6.75, 4.7, 35.53], [-8.33, 3.73, 33.84], [-6.76, 2.71, 30.62], [-8.35, 1.72, 28.97], [-6.77, 2.7, 27.29], [-3.57, 0.86, 50.52], [-1.99, 1.83, 48.84], [-3.57, 0.86, 47.17], [-2.0, 1.82, 43.86], [-3.58, 0.85, 42.18], [-2.0, 1.82, 40.5], [-3.58, 0.86, 37.21], [-2.0, 1.83, 35.53], [-3.58, 0.86, 33.84], [-2.01, 5.56, 30.64], [-3.59, 4.59, 28.97], [-2.01, 5.56, 27.3], [-1.99, 3.73, 50.52], [-0.41, 4.7, 48.84], [-1.99, 3.73, 47.17], [-0.41, 4.68, 43.86], [-2.0, 3.71, 42.18], [-0.41, 4.68, 40.5], [-2.0, 3.73, 37.21], [-0.41, 4.7, 35.53], [-2.0, 3.73, 33.84], [-0.42, 2.7, 30.64], [-2.01, 1.72, 28.96], [-0.42, 2.69, 27.3], [-5.16, 3.73, 50.52], [-3.57, 4.7, 48.84], [-5.16, 3.73, 47.17], [-3.58, 4.68, 43.86], [-5.16, 3.71, 42.18], [-3.58, 4.68, 40.5], [-5.16, 3.73, 37.21], [-3.58, 4.7, 35.53], [-5.16, 3.73, 33.84], [-3.6, 2.69, 30.64], [-5.17, 1.73, 28.95], [-3.58, 2.7, 27.26]], "relaxed_positions_A": [[-3.26, 3.85, 7.08], [-3.88, 0.99, 7.08], [-4.57, 5.09, 7.95], [-2.56, 2.23, 7.95], [-1.47, 0.51, 8.65], [-0.91, 3.38, 8.65], [-3.3, 2.03, 9.83], [-3.83, 4.89, 9.83], [-4.78, 3.22, 10.56], [-2.34, 0.36, 10.56], [-1.45, 4.43, 11.38], [-0.93, 1.57, 11.38], [-3.3, 0.23, 12.41], [-3.83, 3.1, 12.41], [-4.75, 1.44, 13.22], [-2.38, 4.3, 13.22], [-1.45, 2.64, 14.03], [-0.92, 5.51, 14.03], [-3.3, 4.17, 15.06], [-3.83, 1.31, 15.06], [-4.75, 5.38, 15.88], [-2.38, 2.51, 15.88], [-1.45, 0.85, 16.69], [-0.92, 3.71, 16.69], [-3.3, 2.38, 17.72], [-3.83, 5.25, 17.72], [-4.75, 3.58, 18.53], [-2.38, 0.72, 18.53], [-1.45, 4.79, 19.34], [-0.92, 1.92, 19.34], [-3.3, 0.59, 20.38], [-3.83, 3.46, 20.38], [-4.72, 1.79, 21.19], [-2.4, 4.66, 21.19], [-1.46, 2.99, 21.93], [-0.92, 0.12, 21.93], [-3.29, 4.51, 23.1], [-3.85, 1.64, 23.1], [-4.92, 5.65, 23.8], [-2.23, 2.8, 23.8], [-1.47, 1.19, 24.66], [-0.91, 4.05, 24.66], [-8.01, 3.85, 7.08], [-8.63, 0.99, 7.08], [-9.32, 5.09, 7.95], [-7.31, 2.23, 7.95], [-6.22, 0.51, 8.65], [-5.66, 3.38, 8.65], [-8.05, 2.03, 9.83], [-8.58, 4.89, 9.83], [-0.03, 3.22, 10.56], [-7.1, 0.36, 10.56], [-6.2, 4.43, 11.38], [-5.68, 1.57, 11.38], [-8.05, 0.23, 12.41], [-8.58, 3.1, 12.41], [0.0, 1.44, 13.22], [-7.13, 4.3, 13.22], [-6.2, 2.64, 14.03], [-5.68, 5.51, 14.03], [-8.05, 4.17, 15.06], [-8.58, 1.31, 15.06], [0.0, 5.38, 15.88], [-7.13, 2.51, 15.88], [-6.2, 0.85, 16.69], [-5.68, 3.71, 16.69], [-8.05, 2.38, 17.72], [-8.58, 5.25, 17.72], [0.0, 3.58, 18.53], [-7.13, 0.72, 18.53], [-6.2, 4.79, 19.34], [-5.68, 1.92, 19.34], [-8.05, 0.59, 20.38], [-8.58, 3.46, 20.38], [-9.48, 1.8, 21.19], [-7.16, 4.66, 21.19], [-6.21, 2.99, 21.93], [-5.67, 0.12, 21.93], [-8.03, 4.51, 23.1], [-8.59, 1.65, 23.1], [-0.15, 5.67, 23.8], [-6.96, 2.79, 23.8], [-6.24, 1.16, 24.66], [-5.64, 4.02, 24.66], [-6.75, 0.9, 50.6], [-5.16, 1.87, 48.92], [-6.75, 0.9, 47.25], [-5.17, 1.86, 43.94], [-6.75, 0.88, 42.26], [-5.17, 1.86, 40.58], [-6.75, 0.9, 37.29], [-5.17, 1.87, 35.61], [-6.75, 0.9, 33.92], [-5.18, 5.58, 30.57], [-6.76, 4.61, 28.88], [-5.15, 5.58, 27.23], [-0.41, 0.9, 50.6], [-8.33, 1.87, 48.92], [-0.41, 0.9, 47.25], [-8.34, 1.86, 43.94], [-0.42, 0.88, 42.26], [-8.34, 1.86, 40.58], [-0.42, 0.9, 37.29], [-8.34, 1.87, 35.61], [-0.42, 0.9, 33.92], [-8.34, 5.56, 30.58], [-0.42, 4.59, 28.91], [-8.36, 5.57, 27.2], [-8.33, 3.76, 50.6], [-6.75, 4.73, 48.92], [-8.33, 3.76, 47.25], [-6.75, 4.72, 43.94], [-8.34, 3.75, 42.26], [-6.75, 4.72, 40.58], [-8.34, 3.76, 37.29], [-6.75, 4.73, 35.61], [-8.34, 3.76, 33.92], [-6.75, 2.71, 30.57], [-8.35, 1.73, 28.91], [-6.78, 2.71, 27.23], [-3.58, 0.9, 50.6], [-2.0, 1.87, 48.92], [-3.58, 0.9, 47.25], [-2.0, 1.86, 43.94], [-3.59, 0.88, 42.26], [-2.0, 1.86, 40.58], [-3.59, 0.9, 37.29], [-2.0, 1.87, 35.61], [-3.59, 0.9, 33.92], [-2.01, 5.56, 30.59], [-3.59, 4.59, 28.91], [-2.01, 5.56, 27.24], [-1.99, 3.76, 50.6], [-0.41, 4.73, 48.92], [-2.0, 3.76, 47.25], [-0.42, 4.72, 43.94], [-2.0, 3.75, 42.26], [-0.42, 4.72, 40.58], [-2.0, 3.76, 37.29], [-0.42, 4.73, 35.61], [-2.0, 3.76, 33.92], [-0.42, 2.7, 30.59], [-2.01, 1.73, 28.91], [-0.42, 2.7, 27.24], [-5.16, 3.76, 50.6], [-3.58, 4.73, 48.92], [-5.16, 3.76, 47.25], [-3.59, 4.72, 43.94], [-5.17, 3.75, 42.26], [-3.59, 4.72, 40.58], [-5.17, 3.76, 37.29], [-3.59, 4.73, 35.61], [-5.17, 3.76, 33.92], [-3.6, 2.7, 30.58], [-5.17, 1.74, 28.88], [-3.57, 2.71, 27.2]], "largest_force_eV_per_A": 0.034}, "notes_on_the_results": {"warnings": ["In r²SCAN's narrower gaps the two crystals' bands overlap, so charge that passes between them may make the offsets too small.", "The interface has rearranged, moving an atom of Se in MoSe₂ by 2.0 Å. The work includes that, and another search could end elsewhere."]}, "run_times": ["structure search with the learned potential PET-MAD and D3 (156 atoms): 410 s on 16 vCPUs (AMD EPYC).", "r²SCAN+rVV10 potentials and edges of a bulk crystal in our DFT code, 2 runs (6 atoms): 5 to 6 s each on 16 vCPUs (AMD EPYC, Intel Xeon).", "HSE06 band edges of a bulk crystal in our DFT code, 2 runs (6 atoms): 5 to 9 s each on 16 vCPUs (AMD EPYC).", "r²SCAN+rVV10 relaxation of a slab in our DFT code, 3 runs (72 to 156 atoms): 74 to 530 s each on 16 vCPUs (AMD EPYC).", "r²SCAN+rVV10 single point of a slab in our DFT code, 3 runs (72 to 156 atoms): 24 to 210 s each on 16 vCPUs (AMD EPYC)."]}